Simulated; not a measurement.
{"formula": "Sc2NiPt3", "space_group": "Cmmm", "property": "Bader charges", "method": {"name": "r²SCAN, with Bader's analysis of the density", "program": "our DFT code", "known_error": "In our tests on over 100 crystals, our DFT code's and VASP's mean charges of an element differed by 0.01 e in the median, and by about 0.3 e at most, in perchlorates, where our DFT code's match a calculation with all the electrons."}, "notes": ["Sites are numbered by element in the order of the structure's list, and are given only where an element's atoms differ by 0.05 e or more.", "A Bader charge is not an oxidation state: in a salt it's usually smaller, and in an alloy it also counts how the atoms share the space.", "Our own script averages the atoms' charges, and gives any maximum of the density on a bond between two like atoms of a non-metal or metalloid to those atoms.", "Electrons between the atoms, as in an electride, count as an atom's unless the density has a maximum there.", "The values leave out spin–orbit coupling."], "values": {"mean_charges_e": {"Sc": 1.65, "Ni": -0.06, "Pt": -1.08}, "charges_of_unlike_sites_e": {"Pt1": -0.93, "Pt2": -1.15}, "mean_basin_volumes_Å3": {"Sc": 9.5, "Ni": 12.3, "Pt": 20.7}}, "structure": {"cell": {"a": 3.975, "b": 12.278, "c": 3.825}, "sites": [["Sc", "4i", 0, 0.3472, 0], ["Ni", "2a", 0, 0, 0], ["Pt", "2c", 0.5, 0, 0.5], ["Pt", "4j", 0, 0.1636, 0.5]], "relaxed_in": "r²SCAN", "starting_structure": "a guess, made by putting other elements into another crystal's structure, and relaxing or resizing it with learned potentials"}, "ground_state": {"method": "r²SCAN", "program": "our DFT code", "energy_above_hull_meV_per_atom": 0, "magnetic_order": "none"}, "run_times": {"this_property": ["Our DFT code, r²SCAN single point with Bader charges (6 atoms, 972 k-points): 28 s on 4 vCPUs (AMD EPYC)."]}}